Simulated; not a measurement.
{"reaction": "Rh(EtCp)(CO) + H2 → RhH2(EtCp)(CO)", "what": "Oxidative addition in the gas: the metal inserts into the H–H bond of H2.", "abbreviations": {"EtCp": "ethylcyclopentadienyl, C7H9"}, "about": "One reaction of two uncharged molecules in the gas. The first is a precursor for atomic layer or chemical vapour deposition, a fragment of one or the product of its earlier exchanges, and the other a co-reactant, etchant, by-product or radical that it may meet. Such reactions run where doses overlap, and are only analogues of those on a surface. The reaction was listed by rule, so the same pair may react faster in another way, and its molecules may never have been made. Each is taken as a monomer, though some, such as BH3 and many of Al's, dimerise. Formulas show which atoms are joined, and no multiple bonds.", "method": {"program": "PySCF 2.15.1, in Gaussian basis sets with density fitting. Elements beyond Kr have scalar-relativistic core potentials, and lighter ones no relativity.", "search": "The learned potential OrbMol-v2 searched each molecule's shapes, conformers and spins. It sought the path from random guesses with the bonds half made, and by drawing the free molecules together, and followed each saddle down on both sides. Isomers of one complex are taken to interconvert freely.", "structures": "The lowest few forms of each molecule and the lowest path's saddles were relaxed in ωB97X-D3(BJ), in def2-TZVP with def2-SVP on C and H. So were that path's intermediates, and the reactants' complex and the deepest one where the potential binds them by over 34 kJ/mol, in one whole spin. That functional also gave the harmonic vibrations (by finite differences), the dipoles, the Mayer bond orders and the Hirshfeld charges, whose free atoms are spherical, spin-restricted Hartree–Fock ones.", "energies": "Single points on those structures in def2-TZVPD, with no counterpoise correction. ωB97M-V is the main method, and each molecule has the spin that is lowest in it. Open shells are unrestricted, and so is a singlet saddle, pair's complex or molecule with a partly filled d shell, where ωB97X-D3(BJ) finds that lower. Those states were tested for stability only in that functional, from which the others start. The d⁰ molecules of Cr, Ru and Os were tested too, unless a doubt says otherwise, but are taken as open shells only where all four functionals prefer that by 8 kJ/mol or more, since exact exchange favours it. Other singlet molecules are restricted and untested. r²SCAN has no exact exchange, and usually puts barriers too low. Spin–orbit coupling is left out, but for the levels of free O, OH and halogen atoms, which are from separate first-order PBE0 runs in our DFT code.", "thermal_terms": "Ideal gases at 1 bar, of rigid rotors with unscaled harmonic vibrations, each in one conformer. The entropy of modes under about 100 cm⁻¹ is damped by Grimme's formula. All the methods share these terms.", "rates": "Transition-state theory from the free reactants over each saddle, with Eckart's tunnelling. That is in series with their meeting, as hard spheres 5 Å across, and with the products' parting, by detailed balance with such a meeting (or for a single product, with its falling apart at kT/h). They're forward rates, in the limit of high pressure, with any complex in a steady state. An error of 10 kJ/mol changes one eightfold at 300 °C. The shared entropies' error can be tenfold too, and isn't in the spread."}, "known_errors": ["Against measurements on small molecules, ωB97M-V missed three of our five marks. Its reaction enthalpies are off by 7 kJ/mol on average (8%) in 27 cases with no transition metal, which passed, and by 20 (24%) in 14 with one, which missed. Its 16 rates of abstraction are off threefold on average, which passed. Its 12 other rates are off twentyfold, and their changes between like cases by 106%, which missed. The worst are its only two of transition metals: Ti(NMe2)4 with NH3 is ten million times too slow, for no known reason, and Fe(CO)4 with H2, which changes spin, 20,000 times too fast. Its 20 activation energies are off by 7 kJ/mol (42%), which missed. In that order CCSD(T), which lacks that Ti case, is off by 6%, 16%, elevenfold, eightfold and 21%. Four more cases have no calculated rate. Nearly all the rates are of silanes and germanes, and none is of Mo, W, Ru, Rh or Ir, nor of an exchange between centres, a silylation, an addition to an oxo or a transfer of O.", "In 47 random cases with a rate, most of them small, a separate search from other random starts gave one over ten times higher in 1 (2%), by 300,000 times, and over ten times lower in 2.", "DFT refines only the potential's lowest saddle for a stage, unless that fails. "], "molecules": {"Rh(EtCp)(CO)": {"spin": "singlet", "other_spins_over_it_kJ_mol": {"triplet": {"ωB97M-V": 6.3, "PW6B95-D3(BJ)": 6.6, "PBE0-D3(BJ)": 3.0, "r²SCAN-D4": 2.0}}, "charges_e": ["Rh +0.21"], "dipole_D": 2.0, "symmetry_number": 1}, "H2": {"spin": "singlet", "reacting_bonds": ["H–H 0.76 Å, order 1.00"], "dipole_D": 0.0, "symmetry_number": 2}, "RhH2(EtCp)(CO)": {"spin": "singlet", "reacting_bonds": ["Rh–H 1.55 Å, order 0.86", "Rh–H 1.55 Å, order 0.87"], "charges_e": ["Rh +0.25"], "dipole_D": 2.53, "symmetry_number": 1}}, "the_parted_bond_in_the_product": "H–H 1.88 Å, order 0.03", "reaction_enthalpy_at_298_K_kJ_mol": {"ωB97M-V": -151.4, "PW6B95-D3(BJ)": -138.3, "PBE0-D3(BJ)": -155.8, "r²SCAN-D4": -166.3, "range": "28.0 kJ/mol, 18% of their mean size", "signs": "agree"}, "of_which_zero_point_kJ_mol": 20.5, "reaction_entropy_at_298_K_J_mol_K": -127.8, "ωB97M-V_reaction_free_energy_at_1_bar_kJ_mol": {"100 °C": -103.5, "200 °C": -90.2, "300 °C": -76.6, "400 °C": -63.0}, "paths": [{"whole_spin": "singlet", "tries": 88, "path": "The lowest found. A lower one may exist.", "stages": [{"no_barrier": "On the potential the free reactants can fall together into the product with no barrier. ωB97X-D3(BJ) single points at 24 places on that approach, from +7 to -165 kJ/mol over those molecules in their lowest spins, show none over 4 kJ/mol, though one between two of them wouldn't show, and that functional and basis tend to bind more than ωB97M-V does."}]}], "rates": {"no_saddle": "The methods enter only by the reaction's free energy, so their agreement says nothing of the rate's error.", "°C": [100, 200, 300, 400], "log10_rate_constant_cm3_per_molecule_and_s": {"hard spheres": [-8.8, -8.8, -8.7, -8.7]}, "ωB97M-V_log10_chance_per_collision": [0.0, 0.0, 0.0, 0.0], "ωB97M-V_limited_at_300_°C_by": "the reactants' meeting, so this is only a ceiling, and the need to line up can make the real rate far lower"}, "doubts": ["A single product has to lose its energy in collisions, so at a reactor's low pressure the rate can be far lower, or the product may fall apart in another way."], "run_times": ["search over shapes, conformers and spins, with the learned potential OrbMol-v2, 3 runs (2 to 21 atoms): 12 to 237 s each on 4 vCPUs (AMD EPYC, Intel Xeon).", "ωB97X-D3(BJ) relaxations and vibrations, and single points in four functionals, in PySCF (19 atoms): 4,053 s on 16 vCPUs (AMD EPYC).", "ωB97X-D3(BJ) relaxations and vibrations, and single points in four functionals, in PySCF (2 atoms): 8 s on 4 vCPUs (AMD EPYC).", "ωB97X-D3(BJ) relaxations and vibrations, and single points in four functionals, in PySCF (21 atoms): 2,504 s on 8 vCPUs (AMD EPYC).", "search for a reaction's path, with the learned potential OrbMol-v2 (21 atoms): 861 s on 16 vCPUs (AMD EPYC).", "ωB97X-D3(BJ) single points along a path, in PySCF (21 atoms): 874 s on 8 vCPUs (AMD EPYC)."]}